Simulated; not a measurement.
{"material": "Pm-3m Ca₃BiN(110) on Pbam PbZrO₃(100)", "family": "junctions of semiconductors and insulators", "design": {"substrate": "PbZrO3", "film": "Ca3BiN", "fit": 1}, "method": "One abrupt interface between two stoichiometric slabs in vacuum, at 0 K, with the film strained to the substrate. Indices are on the axes of each space group's standard setting. Each crystal was relaxed beforehand in r²SCAN+rVV10 in VASP. The learned potential PET-MAD ranked its faces and endings, and with D3 chose the arrangement, and but for magnetic metals and some other magnets set the film's thinning and inner displacements and each slab's far face, which DFT holds as they are. r²SCAN+rVV10 in our DFT code (PAW, 480 eV, dipole correction) relaxed up to 6 Å on each side of the interface, and the same atoms of each slab alone, for up to three pairs of endings. The values are those of the pair with the highest work of separation less the cost of its two cuts, which is the potential's less what the bare slabs gain in DFT. Band edges are those of the unstrained bulk crystals in HSE06, plus any spin–orbit shift, lined up by the atoms' potentials in each slab's middle, and followed to the interface along any field there. The spin–orbit shifts of PbZrO₃ and Ca₃BiN are HSE06's own, on that build. They're how far the whole zone's edges move, against the mean potential, when the coupling is turned on.", "check_against_measurements": {"summary": "The valence offsets were compared with published measurements on 103 pairs, whatever face was measured, and the conduction offsets on 40, many of them derived from measured gaps. They were 0.91 and 0.93 eV off (root mean square). Half of the valence offsets were within 0.38 eV, but 19 missed by over 1 eV, and the worst by 3.9 eV. Sorted afterwards, those with a face that is said to be made neutral by a partly filled plane, or with a warning of a field, did no better than predicting no change, and those with a gap of over 6 eV were about 1.2 eV off. The work and the dipole are unchecked. About a fifth of the library was added after this comparison: most of its magnets, ordered alloys and semimetals, every crystal of over 24 atoms, and those with Pr, Nd or a noble gas.", "properties": {"valence offset": {"bar": "missed, with a mean error in a change of 0.92 eV, against a bar of 0.35 and 1.76 for predicting no change", "least_change_taken_as_resolved": "0.95 eV"}, "conduction offset": {"bar": "missed, with a mean error in a change of 0.70 eV, against a bar of 0.35 and 1.42 for predicting no change", "least_change_taken_as_resolved": "0.95 eV"}}}, "warnings": ["Only those faces of PbZrO₃ that have small cells were tried, so it may have one of lower energy.", "Nothing tests how far the two crystals would react in time, or whether this interface could be grown. Other faces, endings or oxygen contents can give very different values."], "caution": "Some of these results are doubtful; see the notes after them.", "substrate": {"formula": "PbZrO3", "space_group": "Pbam", "lattice_lengths_A": [5.88, 11.804, 8.193], "face": "(100)", "cells_in_the_ending": 1, "outer_planes_before_relaxing": "O₂, Pb₂Zr₂ at 0.4 Å, O₆ at 1.7 Å, O₂ at 1.9 Å (the cut goes through a plane of Pb₃Zr₄O₃, and leaves it partly filled, with Pb₂Zr₂O)", "on_the_relaxed_bare_face": "each element's outermost atom lies at a depth of 0.0 Å for O, 0.6 Å for Zr and 0.8 Å for Pb", "hse06_gap_eV": 3.46, "r2scan_rvv10_gap_without_spin_orbit_coupling_eV": 3.12, "spin_orbit_coupling_included": true, "bare_ionisation_energy_eV": 5.63, "bare_electron_affinity_eV": 2.17}, "film": {"formula": "Ca3BiN", "space_group": "Pm-3m", "lattice_lengths_A": [4.877, 4.877, 4.877], "face": "(110)", "cells_in_the_ending": 1, "outer_planes_before_relaxing": "Ca, CaBiN at 1.7 Å (the cut goes through a plane of Ca₂, and leaves it partly filled, with Ca)", "on_the_relaxed_bare_face": "each element's outermost atom lies at a depth of 0.0 Å for Ca, 1.4 Å for N and 1.4 Å for Bi", "note": "The lattice lengths are the unstrained crystal's, and the bare levels the strained film's.", "hse06_gap_eV": 0.6, "r2scan_rvv10_gap_without_spin_orbit_coupling_eV": 0.7, "spin_orbit_coupling_included": true, "bare_ionisation_energy_eV": 1.53, "bare_electron_affinity_eV": 0.92}, "fit": "3 cells of Ca₃BiN(110) on 1 of PbZrO₃(100), with [1-11] along [001], in 96.7 Å² and 245 atoms; the film is strained by −1.2% and −3.0% in the plane and +1.0% along its normal", "values": {"valence_offset_eV": 2.83, "conduction_offset_eV": -0.02, "work_of_separation_J_per_m2": 2.09, "shortest_distance_across_A": 2.1, "interface_dipole_eV": -1.27, "alignment": "between types I and II, as the two conduction edges are nearly level"}, "standard_errors": {}, "definitions": {"valence_offset_eV": "The film's valence edge less the substrate's.", "conduction_offset_eV": "The film's conduction edge less the substrate's.", "work_of_separation_J_per_m2": "The energy to part the interface into two relaxed slabs, with the film still strained.", "shortest_distance_across_A": "The shortest distance between an atom of the substrate and one of the film.", "interface_dipole_eV": "How far joining raises the film's levels against the substrate's, from where a common vacuum level puts them."}, "search": ["the learned potential PET-MAD, with D3's dispersion, relaxed 32 placings of 2 pairs of endings, and has a work of separation of 2.10 J/m² for this one", "PbZrO₃ ends, before relaxing and in one cell of its face, in O₂, Pb₂Zr₂ at 0.4 Å, O₆ at 1.7 Å, O₂ at 1.9 Å (the cut goes through a plane of Pb₃Zr₄O₃, and leaves it partly filled, with Pb₂Zr₂O)", "Ca₃BiN ends, before relaxing and in one cell of its face, in Ca, CaBiN at 1.7 Å (the cut goes through a plane of Ca₂, and leaves it partly filled, with Ca)"], "other_endings": ["in the same DFT with PbZrO₃ ending in PbO₂, PbZr₂ at 0.4 Å, O₆ at 1.7 Å, O₂ at 1.9 Å (the cut goes through a plane of Pb₂Zr₄O₂, and leaves it partly filled, with PbZr₂O₂), which ranks 0.14 J/m² behind: valence offset +3.12 eV, conduction offset +0.26 eV, dipole −0.89 eV and work of separation 1.94 J/m², with a bare ionisation energy of 5.54 eV for PbZrO₃ and N–Zr nearest across (its joined cell's furthest atom, of Ca, moved 1.94 Å; less sure, for a rearranged joined cell and the start of a reaction or of mixing)"], "bonding": "shortest distance across 2.10 Å (N–Zr, the film's atom first); contacts within 1.17 times their covalent radii and 0.7 Å of both atoms' shortest: N–Zr 1.0 per nm² at 2.10 Å, Ca–O 15.5 per nm² at 2.21–2.57 Å, N–Pb 2.1 per nm² at 2.25–2.29 Å, Ca–Zr 1.0 per nm² at 3.01 Å, Bi–Zr 1.0 per nm² at 3.02 Å", "structure": {"cell_A": [[8.193, 0.0, 0.0], [0.0, 11.804, 0.0], [0.0, 0.0, 60.48]], "symbols": "O O Zr Zr Pb Pb O O O O O O O O O Pb Pb O Zr Zr Zr Zr O Pb Pb O O O O O O O O O O Pb Pb O Zr Zr Zr Zr O Pb Pb O O O O O O O O O O Pb Pb O Zr Zr Zr Zr O Pb Pb O O O O O O O O O O Pb Pb O Zr Zr Zr Zr O Pb Pb O O O O O O O O O O Pb Pb O Zr Zr Zr Zr O Pb Pb O O O O O O O O O O Pb Pb O Zr Zr Zr Zr O Pb Pb O O O O O O O O O Pb Pb Zr Zr O O Ca Ca Bi N Ca Ca Ca Bi N Ca Ca Ca Bi N Ca Ca Ca Bi N Ca Ca Ca Bi N Ca Ca Ca Bi N Ca Ca Ca Bi N Ca Ca Ca Bi N Ca Ca Ca Bi N Ca Ca Ca Bi N Ca Ca Ca Bi N Ca Ca Ca Bi N Ca Ca Ca Bi N Ca Ca Ca Bi N Ca Ca Ca Bi N Ca Ca Ca Bi N Ca Ca Ca Bi N Ca Ca Ca Bi N Ca Ca Ca Bi N Ca Ca Ca Bi N Ca Ca Ca Bi N Ca", "substrate_atoms": 140, "positions_from_the_learned_potential_A": [[0.01, 1.43, 7.66], [4.1, 1.38, 7.72], [2.07, 1.3, 8.27], [6.13, 1.26, 8.26], [8.16, 4.05, 8.42], [4.18, 4.57, 8.48], [1.9, 2.95, 9.29], [6.3, 2.93, 9.24], [5.84, 5.67, 9.44], [2.52, 5.72, 9.46], [6.1, 11.78, 9.64], [2.06, 11.71, 9.55], [6.6, 8.8, 9.74], [1.73, 8.58, 9.97], [0.02, 4.57, 10.64], [3.66, 7.38, 10.61], [8.13, 7.49, 9.12], [4.12, 3.99, 10.86], [6.16, 10.19, 11.02], [1.99, 10.26, 11.04], [6.13, 4.52, 11.11], [2.07, 4.44, 11.08], [4.07, 9.98, 11.2], [8.17, 1.46, 11.36], [4.15, 1.39, 11.4], [8.19, 10.74, 11.47], [6.38, 2.8, 12.3], [1.81, 2.85, 12.36], [2.43, 0.03, 12.51], [5.75, 0.02, 12.53], [2.3, 5.98, 12.4], [5.98, 5.85, 12.57], [1.86, 9.05, 12.81], [6.35, 9.03, 12.77], [0.0, 1.11, 13.7], [4.1, 10.35, 13.71], [0.0, 10.28, 13.75], [4.1, 1.86, 13.84], [2.05, 7.37, 13.94], [6.14, 7.37, 13.94], [2.05, 1.47, 14.04], [6.14, 1.47, 14.04], [4.1, 7.76, 14.14], [0.0, 4.38, 14.23], [4.1, 4.45, 14.27], [0.0, 7.01, 14.29], [1.79, 3.09, 15.28], [6.41, 3.09, 15.28], [5.75, 5.9, 15.46], [2.44, 5.9, 15.46], [5.96, 0.0, 15.46], [2.23, 0.0, 15.46], [6.41, 8.72, 15.64], [1.79, 8.72, 15.64], [0.0, 4.79, 16.64], [4.1, 7.35, 16.65], [0.0, 7.42, 16.69], [4.1, 4.04, 16.78], [6.14, 10.34, 16.88], [2.05, 10.34, 16.88], [6.14, 4.43, 16.98], [2.05, 4.43, 16.98], [4.1, 9.95, 17.08], [0.0, 1.52, 17.17], [4.1, 1.45, 17.21], [0.0, 10.69, 17.23], [6.41, 2.82, 18.22], [1.79, 2.82, 18.22], [2.44, 0.0, 18.4], [5.75, 0.0, 18.4], [2.23, 5.9, 18.4], [5.96, 5.9, 18.4], [1.79, 8.99, 18.58], [6.41, 8.99, 18.58], [0.0, 1.11, 19.58], [4.1, 10.35, 19.59], [0.0, 10.28, 19.63], [4.1, 1.86, 19.72], [2.05, 7.37, 19.82], [6.14, 7.37, 19.82], [2.05, 1.47, 19.92], [6.14, 1.47, 19.92], [4.1, 7.76, 20.02], [0.0, 4.38, 20.11], [4.1, 4.45, 20.15], [0.0, 7.01, 20.17], [1.79, 3.09, 21.16], [6.41, 3.09, 21.16], [5.75, 5.9, 21.34], [2.44, 5.9, 21.34], [5.96, 0.0, 21.34], [2.23, 0.0, 21.34], [6.41, 8.72, 21.52], [1.79, 8.72, 21.52], [0.0, 4.79, 22.52], [4.1, 7.35, 22.53], [0.0, 7.42, 22.57], [4.1, 4.04, 22.66], [6.14, 10.34, 22.76], [2.05, 10.34, 22.76], [6.14, 4.43, 22.86], [2.05, 4.43, 22.86], [4.1, 9.95, 22.96], [0.04, 1.48, 23.12], [4.1, 1.31, 22.9], [0.01, 10.63, 23.12], [6.61, 3.02, 24.31], [1.65, 2.92, 24.2], [2.45, 0.1, 24.16], [5.78, 0.16, 24.16], [2.23, 5.85, 24.35], [5.94, 5.89, 24.28], [1.92, 9.06, 24.57], [6.29, 9.07, 24.49], [0.02, 1.02, 25.45], [3.98, 10.05, 25.46], [0.05, 10.24, 25.51], [4.13, 1.99, 25.6], [1.98, 7.29, 25.81], [6.15, 7.39, 25.66], [2.17, 1.45, 25.74], [6.09, 1.5, 25.73], [4.07, 7.58, 25.69], [8.09, 4.12, 25.98], [4.13, 4.76, 25.95], [8.16, 7.31, 25.93], [1.48, 2.83, 27.12], [6.74, 2.78, 27.34], [5.75, 5.98, 27.26], [2.49, 5.86, 27.28], [6.2, 0.08, 27.19], [2.1, 11.79, 27.14], [5.87, 8.75, 27.35], [2.29, 8.66, 27.49], [4.12, 1.45, 28.84], [7.44, 6.65, 28.73], [6.2, 10.31, 28.42], [2.07, 10.18, 28.72], [4.17, 10.82, 28.79], [0.03, 10.55, 28.51], [6.9, 0.17, 52.82], [3.87, 11.19, 51.52], [1.23, 1.32, 51.42], [5.5, 1.17, 51.45], [3.96, 2.29, 49.87], [6.69, 0.32, 49.61], [1.3, 1.25, 47.99], [3.98, 11.11, 47.98], [2.66, 3.22, 47.97], [6.75, 0.27, 46.27], [4.02, 2.24, 46.27], [4.02, 11.09, 44.53], [1.29, 1.26, 44.53], [5.38, 1.26, 44.53], [4.02, 2.24, 42.79], [6.75, 0.27, 42.79], [1.29, 1.26, 41.05], [4.02, 11.09, 41.05], [2.65, 3.22, 41.05], [6.75, 0.27, 39.3], [4.02, 2.24, 39.3], [4.02, 11.09, 37.56], [1.29, 1.26, 37.56], [5.38, 1.26, 37.56], [4.02, 2.24, 35.82], [6.75, 0.27, 35.82], [1.34, 1.26, 34.12], [4.02, 11.09, 34.19], [2.65, 3.23, 34.11], [6.9, 0.45, 32.22], [4.12, 2.37, 32.31], [4.15, 10.97, 31.01], [1.48, 1.28, 30.77], [5.44, 1.27, 30.61], [0.1, 1.0, 27.92], [1.44, 4.11, 52.82], [6.6, 3.33, 51.52], [3.96, 5.25, 51.42], [0.04, 5.1, 51.45], [6.69, 6.23, 49.87], [1.22, 4.25, 49.61], [4.03, 5.19, 47.99], [6.71, 3.25, 47.98], [5.39, 7.16, 47.97], [1.29, 4.21, 46.27], [6.75, 6.17, 46.27], [6.75, 3.22, 44.53], [4.02, 5.19, 44.53], [8.11, 5.19, 44.53], [6.75, 6.17, 42.79], [1.29, 4.21, 42.79], [4.02, 5.19, 41.05], [6.75, 3.22, 41.05], [5.38, 7.16, 41.05], [1.29, 4.21, 39.3], [6.75, 6.17, 39.3], [6.75, 3.22, 37.56], [4.02, 5.19, 37.56], [8.11, 5.19, 37.56], [6.75, 6.17, 35.82], [1.29, 4.21, 35.82], [4.0, 5.18, 34.13], [6.77, 3.22, 34.15], [5.37, 7.13, 34.13], [1.24, 4.1, 32.29], [6.7, 6.05, 32.32], [6.62, 3.34, 29.73], [4.06, 5.23, 30.78], [0.01, 5.13, 30.31], [1.84, 4.25, 28.82], [4.17, 8.04, 52.82], [1.14, 7.26, 51.52], [6.7, 9.19, 51.42], [2.77, 9.04, 51.45], [1.23, 10.16, 49.87], [3.95, 8.19, 49.61], [6.76, 9.12, 47.99], [1.25, 7.18, 47.98], [8.12, 11.09, 47.97], [4.02, 8.14, 46.27], [1.29, 10.11, 46.27], [1.29, 7.16, 44.53], [6.75, 9.13, 44.53], [2.65, 9.13, 44.53], [1.29, 10.11, 42.79], [4.02, 8.14, 42.79], [6.75, 9.13, 41.05], [1.29, 7.16, 41.05], [8.11, 11.09, 41.05], [4.02, 8.14, 39.3], [1.29, 10.11, 39.3], [1.29, 7.16, 37.56], [6.75, 9.13, 37.56], [2.65, 9.13, 37.56], [1.29, 10.11, 35.82], [4.02, 8.14, 35.82], [6.73, 9.14, 34.14], [1.26, 7.15, 34.1], [8.11, 11.12, 34.11], [4.0, 8.05, 32.44], [1.21, 10.17, 32.33], [1.41, 7.22, 30.75], [6.67, 8.95, 31.01], [2.47, 9.26, 30.56], [4.09, 7.37, 28.22]], "relaxed_positions_A": [[0.01, 1.43, 7.66], [4.1, 1.38, 7.72], [2.07, 1.3, 8.27], [6.13, 1.26, 8.26], [8.16, 4.05, 8.42], [4.18, 4.57, 8.48], [1.9, 2.95, 9.29], [6.3, 2.93, 9.24], [5.84, 5.67, 9.44], [2.52, 5.72, 9.46], [6.1, 11.78, 9.64], [2.06, 11.71, 9.55], [6.6, 8.8, 9.74], [1.73, 8.58, 9.97], [0.02, 4.57, 10.64], [3.66, 7.38, 10.61], [8.13, 7.49, 9.12], [4.12, 3.99, 10.86], [6.16, 10.19, 11.02], [1.99, 10.26, 11.04], [6.13, 4.52, 11.11], [2.07, 4.44, 11.08], [4.07, 9.98, 11.2], [8.17, 1.46, 11.36], [4.15, 1.39, 11.4], [8.19, 10.74, 11.47], [6.38, 2.8, 12.3], [1.81, 2.85, 12.36], [2.43, 0.03, 12.51], [5.75, 0.02, 12.53], [2.3, 5.98, 12.4], [5.98, 5.85, 12.57], [1.86, 9.05, 12.81], [6.35, 9.03, 12.77], [0.0, 1.11, 13.7], [4.1, 10.35, 13.71], [0.0, 10.28, 13.75], [4.1, 1.86, 13.84], [2.05, 7.37, 13.94], [6.14, 7.37, 13.94], [2.05, 1.47, 14.04], [6.14, 1.47, 14.04], [4.1, 7.76, 14.14], [0.0, 4.38, 14.23], [4.1, 4.45, 14.27], [0.0, 7.01, 14.29], [1.79, 3.09, 15.28], [6.41, 3.09, 15.28], [5.75, 5.9, 15.46], [2.44, 5.9, 15.46], [5.96, 0.0, 15.46], [2.23, 0.0, 15.46], [6.41, 8.72, 15.64], [1.79, 8.72, 15.64], [0.0, 4.79, 16.64], [4.1, 7.35, 16.65], [0.0, 7.42, 16.69], [4.1, 4.04, 16.78], [6.14, 10.34, 16.88], [2.05, 10.34, 16.88], [6.14, 4.43, 16.98], [2.05, 4.43, 16.98], [4.1, 9.95, 17.08], [0.0, 1.52, 17.17], [4.1, 1.45, 17.21], [0.0, 10.69, 17.23], [6.41, 2.82, 18.22], [1.79, 2.82, 18.22], [2.44, 0.0, 18.4], [5.75, 0.0, 18.4], [2.23, 5.9, 18.4], [5.96, 5.9, 18.4], [1.79, 8.99, 18.58], [6.41, 8.99, 18.58], [0.0, 1.11, 19.58], [4.1, 10.35, 19.59], [0.0, 10.28, 19.63], [4.1, 1.86, 19.72], [2.05, 7.37, 19.82], [6.14, 7.37, 19.82], [2.05, 1.47, 19.92], [6.14, 1.47, 19.92], [4.1, 7.76, 20.02], [0.0, 4.38, 20.11], [4.1, 4.45, 20.15], [0.0, 7.01, 20.17], [1.79, 3.09, 21.16], [6.41, 3.09, 21.16], [5.75, 5.9, 21.34], [2.44, 5.9, 21.34], [5.96, 0.0, 21.34], [2.23, 0.0, 21.34], [6.41, 8.72, 21.52], [1.79, 8.72, 21.52], [0.0, 4.79, 22.52], [4.1, 7.35, 22.53], [0.0, 7.42, 22.57], [4.1, 4.04, 22.66], [6.14, 10.34, 22.76], [2.05, 10.34, 22.76], [6.14, 4.43, 22.86], [2.05, 4.43, 22.86], [4.1, 9.95, 22.96], [0.07, 1.44, 23.16], [4.11, 1.33, 22.99], [0.01, 10.63, 23.1], [6.59, 3.07, 24.38], [1.68, 2.94, 24.22], [2.38, 0.14, 24.13], [5.86, 0.18, 24.16], [2.22, 5.91, 24.3], [5.94, 5.99, 24.14], [1.89, 9.08, 24.55], [6.27, 9.1, 24.5], [0.03, 1.06, 25.49], [4.03, 10.03, 25.47], [0.03, 10.19, 25.51], [4.15, 1.93, 25.56], [1.96, 7.31, 25.79], [6.15, 7.34, 25.66], [2.18, 1.45, 25.78], [6.12, 1.5, 25.77], [4.04, 7.69, 25.62], [8.06, 4.13, 26.04], [4.02, 4.7, 25.86], [8.15, 7.39, 25.93], [1.51, 2.84, 27.16], [6.79, 2.74, 27.42], [5.58, 5.88, 26.99], [2.47, 5.86, 27.25], [6.22, 0.06, 27.21], [2.12, 11.8, 27.19], [5.85, 8.72, 27.37], [2.3, 8.66, 27.5], [4.2, 1.48, 28.91], [6.93, 6.37, 29.22], [6.23, 10.28, 28.42], [2.12, 10.18, 28.74], [4.22, 10.84, 28.84], [0.06, 10.53, 28.55], [7.01, 0.17, 52.92], [3.97, 11.2, 51.62], [1.34, 1.32, 51.52], [5.6, 1.17, 51.55], [4.06, 2.29, 49.97], [6.79, 0.32, 49.7], [1.4, 1.25, 48.09], [4.08, 11.12, 48.07], [2.76, 3.22, 48.07], [6.85, 0.27, 46.37], [4.12, 2.24, 46.37], [4.12, 11.1, 44.62], [1.39, 1.26, 44.62], [5.49, 1.26, 44.62], [4.12, 2.24, 42.88], [6.85, 0.27, 42.88], [1.39, 1.26, 41.14], [4.12, 11.1, 41.14], [2.76, 3.23, 41.14], [6.85, 0.27, 39.4], [4.12, 2.24, 39.4], [4.12, 11.1, 37.66], [1.39, 1.26, 37.66], [5.49, 1.26, 37.66], [4.12, 2.24, 35.92], [6.85, 0.27, 35.92], [1.43, 1.26, 34.2], [4.12, 11.09, 34.25], [2.77, 3.24, 34.16], [6.96, 0.39, 32.35], [4.2, 2.33, 32.4], [4.21, 10.97, 31.04], [1.52, 1.31, 30.8], [5.53, 1.25, 30.71], [0.13, 0.97, 27.93], [1.55, 4.11, 52.92], [6.71, 3.33, 51.62], [4.07, 5.25, 51.52], [0.14, 5.1, 51.55], [6.79, 6.23, 49.97], [1.33, 4.26, 49.7], [4.13, 5.19, 48.09], [6.82, 3.25, 48.07], [5.49, 7.16, 48.07], [1.39, 4.21, 46.37], [6.85, 6.18, 46.37], [6.85, 3.23, 44.62], [4.12, 5.19, 44.62], [8.22, 5.19, 44.62], [6.85, 6.18, 42.88], [1.39, 4.21, 42.88], [4.12, 5.19, 41.14], [6.85, 3.23, 41.14], [5.49, 7.16, 41.14], [1.39, 4.21, 39.4], [6.85, 6.18, 39.4], [6.85, 3.23, 37.66], [4.12, 5.19, 37.66], [8.22, 5.19, 37.66], [6.85, 6.18, 35.92], [1.39, 4.21, 35.92], [4.1, 5.18, 34.23], [6.87, 3.22, 34.2], [5.47, 7.12, 34.2], [1.36, 4.13, 32.38], [6.84, 6.08, 32.54], [6.8, 3.15, 29.96], [4.23, 5.23, 30.74], [0.17, 5.12, 30.48], [1.86, 4.29, 28.81], [4.28, 8.04, 52.92], [1.24, 7.26, 51.62], [6.8, 9.19, 51.52], [2.87, 9.04, 51.55], [1.33, 10.16, 49.97], [4.06, 8.19, 49.7], [6.86, 9.12, 48.09], [1.35, 7.18, 48.07], [8.22, 11.09, 48.07], [4.12, 8.14, 46.37], [1.39, 10.11, 46.37], [1.39, 7.16, 44.62], [6.85, 9.13, 44.62], [2.76, 9.13, 44.62], [1.39, 10.11, 42.88], [4.12, 8.14, 42.88], [6.85, 9.13, 41.14], [1.39, 7.16, 41.14], [8.22, 11.1, 41.14], [4.12, 8.14, 39.4], [1.39, 10.11, 39.4], [1.39, 7.16, 37.66], [6.85, 9.13, 37.66], [2.76, 9.13, 37.66], [1.39, 10.11, 35.92], [4.12, 8.14, 35.92], [6.83, 9.15, 34.23], [1.38, 7.14, 34.14], [8.22, 11.12, 34.18], [4.11, 8.03, 32.47], [1.31, 10.15, 32.42], [1.43, 7.25, 30.65], [6.78, 9.01, 31.1], [2.53, 9.28, 30.59], [4.08, 7.34, 28.1]], "largest_force_eV_per_A": 0.048}, "notes_on_the_results": {"warnings": ["PbZrO₃'s bare levels, and so the dipole, are those of its partly filled plane, and may be far from a real surface's. So may the line-up, where the crystals hardly bond.", "Ca₃BiN's bare levels, and so the dipole, are those of its partly filled plane, and may be far from a real surface's. So may the line-up, where the crystals hardly bond.", "The joined cell has rearranged, moving an atom of Pb in PbZrO₃ by 5.9 Å and an atom of Ca in Ca₃BiN by 1.9 Å, and another search could end elsewhere.", "The crystals have begun to react or mix, and the values include that. These atoms have lost at least half of their shortest bonds to their own crystal, and are bonded to the other: 1 Pb of PbZrO₃ (from O to N) and 2 Ca of Ca₃BiN (from N to O).", "The comparison with measurements had no search of the whole zone, and took every spin–orbit shift from r²SCAN, so it doesn't test how the edges of PbZrO₃ and Ca₃BiN are found here."]}, "run_times": ["structure search with the learned potential PET-MAD and D3 (245 atoms): 1,279 s on 16 vCPUs (AMD EPYC).", "r²SCAN+rVV10 potentials and edges of a bulk crystal in our DFT code, 2 runs (5 to 40 atoms): 5 to 16 s each on 16 vCPUs (AMD EPYC, Intel Xeon).", "HSE06 band edges of a bulk crystal in our DFT code (40 atoms): 50 s on 60 vCPUs (AMD EPYC).", "HSE06 band edges of a bulk crystal in our DFT code (5 atoms): 7 s on 16 vCPUs (AMD EPYC).", "r²SCAN+rVV10 relaxation of a slab in our DFT code, 5 runs (105 to 245 atoms): 108 to 2,849 s each on 16 vCPUs (AMD EPYC, Intel Xeon).", "r²SCAN+rVV10 single point of a slab in our DFT code, 2 runs (245 atoms): 260 to 378 s each on 60 vCPUs (AMD EPYC, Intel Xeon).", "r²SCAN+rVV10 single point of a slab in our DFT code, 3 runs (105 to 140 atoms): 131 to 153 s each on 16 vCPUs (AMD EPYC, Intel Xeon).", "HSE06 band edges of PbZrO₃, at listed points and over the zone, in our DFT code (40 atoms): 43 s on 16 vCPUs (AMD EPYC).", "HSE06 band edges of PbZrO₃ over the zone, without and with spin–orbit coupling, each started from r²SCAN, in our DFT code (40 atoms): 4,002 s on 16 vCPUs (Intel Xeon).", "HSE06 band edges of Ca₃BiN, at listed points and over the zone, in our DFT code (5 atoms): 8 s on 16 vCPUs (AMD EPYC).", "HSE06 band edges of Ca₃BiN over the zone, without and with spin–orbit coupling, each started from r²SCAN, in our DFT code (5 atoms): 58 s on 16 vCPUs (Intel Xeon)."]}